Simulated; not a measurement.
{"formula": "MgRhCu", "space_group": "Imma", "property": "Bader charges", "method": {"name": "r²SCAN, with Bader's analysis of the density", "program": "our DFT code", "known_error": "In our tests on over 100 crystals, our DFT code's and VASP's mean charges of an element differed by 0.01 e in the median, and by about 0.3 e at most, in perchlorates, where our DFT code's match a calculation with all the electrons."}, "notes": ["A Bader charge is not an oxidation state: in a salt it's usually smaller, and in an alloy it also counts how the atoms share the space.", "Our own script averages the atoms' charges, and gives any maximum of the density on a bond between two like atoms of a non-metal or metalloid to those atoms.", "Electrons between the atoms, as in an electride, count as an atom's unless the density has a maximum there."], "values": {"mean_charges_e": {"Mg": 1.6, "Rh": -1.3, "Cu": -0.3}, "mean_basin_volumes_Å3": {"Mg": 6.0, "Rh": 23.6, "Cu": 14.9}}, "structure": {"cell": {"a": 4.815, "b": 5.297, "c": 6.985}, "sites": [["Mg", "4e", 0, 0.25, 0.6273], ["Rh", "4a", 0, 0, 0], ["Cu", "4c", 0.25, 0.25, 0.25]], "relaxed_in": "r²SCAN", "starting_structure": "a guess, made by putting other elements into a known structure and scaling its cell"}, "ground_state": {"method": "r²SCAN", "program": "our DFT code", "energy_above_hull_meV_per_atom": 86, "magnetic_order": "none"}, "run_times": {"this_property": ["Our DFT code, r²SCAN single point with Bader charges (6 atoms, 10×10×10 k-mesh): 22 s on 4 vCPUs (AMD EPYC)."]}}